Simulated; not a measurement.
{"series": "Adsorption of compounds of Ta on Ge(100)-(2×1), with one Cl on each dimer atom", "what_changes": "the ligands", "about": "These values are gathered from the members' own records, and the series may have further members that aren't given here. A pair of members is compared in the methods that have both. The methods disagree on it if two put it in opposite orders, each by more than any stated margin, and it's otherwise too close to tell if one is within that margin. Signs are counted likewise. A percentage is null where the mean size is within the margin. Agreement between methods doesn't show that they're right.", "quantities": [{"quantity": "adsorption energy, in eV", "methods_and_checks": ["Plane-wave PAW DFT, with one adsorbate in a periodic slab's cell. A learned potential proposed the poses, r²SCAN+rVV10 relaxed the best, and the other functionals took its lowest structure, which they relaxed again on metals and left as it was elsewhere, so another form may be lower in them. Each value is for the lowest structure found in which the adsorbate stays whole, counted from the clean slab and the free adsorbate, and is negative for binding. A member that reacted in every start, or in effect in its lowest structure, is missing. Reactions weren't searched for and no barrier was calculated, so a member with no remark on a lower product may be only metastable too. Members can also differ in their cell, as each one's coverage shows, and unlike surfaces in their slab's thickness and in how fully they're ended."], "members": [{"member": "TaCl5", "note": "0.8 per nm²; Ta bonded to the surface's Cl at 2.84 Å; its class is unchecked against measurements", "r²SCAN+rVV10": -0.41, "rev-vdW-DF2": -0.35, "RPBE-D3": -0.2, "HSE06-D3": -0.52, "ωB97M-V": -0.48}, {"member": "Ta(NMe2)5", "note": "0.8 per nm²; no bond to the surface; its class is unchecked against measurements; its own record has a doubt", "r²SCAN+rVV10": -0.75, "rev-vdW-DF2": -0.73, "RPBE-D3": -0.71, "HSE06-D3": -0.74}, {"member": "Ta(NtBu)(NEt2)3", "note": "0.4 per nm²; no bond to the surface; its class is unchecked against measurements; its own record has a doubt", "r²SCAN+rVV10": -0.75, "rev-vdW-DF2": -0.72, "RPBE-D3": -0.72, "HSE06-D3": -0.74}], "agreement": {"margin": 0.05, "all methods": {"on_each_member's_sign": {"agree": 3, "disagree": 0}, "on_each_pair's_order": {"agree": 2, "disagree": 0, "too_close_to_tell": 1}}, "rev-vdW-DF2 against r²SCAN+rVV10": {"on_each_member's_sign": {"agree": 3, "disagree": 0}, "on_each_pair's_order": {"agree": 2, "disagree": 0, "too_close_to_tell": 1}, "mean_difference": 0.0367, "mean_absolute_difference_as_percent_of_the_mean_size": 5.8, "mean_absolute_difference_in_changes_between_members_as_percent_of_their_mean_size": 11.8}, "RPBE-D3 against r²SCAN+rVV10": {"on_each_member's_sign": {"agree": 3, "disagree": 0}, "on_each_pair's_order": {"agree": 2, "disagree": 0, "too_close_to_tell": 1}, "mean_difference": 0.0933, "mean_absolute_difference_as_percent_of_the_mean_size": 14.7, "mean_absolute_difference_in_changes_between_members_as_percent_of_their_mean_size": 52.9}, "HSE06-D3 against r²SCAN+rVV10": {"on_each_member's_sign": {"agree": 3, "disagree": 0}, "on_each_pair's_order": {"agree": 2, "disagree": 0, "too_close_to_tell": 1}, "mean_difference": -0.03, "mean_absolute_difference_as_percent_of_the_mean_size": 6.8, "mean_absolute_difference_in_changes_between_members_as_percent_of_their_mean_size": 35.3}}}]}